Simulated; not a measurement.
{"series": "Thermal ALD on Rh(100) from Rh(hfac)(CO)2", "what_changes": "the co-reactant", "about": "These values are gathered from the members' own records, and the series may have further members that aren't given here. A pair of members is compared in the methods that have both. The methods disagree on it if two put it in opposite orders, each by more than any stated margin, and it's otherwise too close to tell if one is within that margin. Signs are counted likewise. A percentage is null where the mean size is within the margin. Agreement between methods doesn't show that they're right.", "quantities": [{"quantity": "the lowest temperature at which the film grows, limited or not, in K", "methods_and_checks": ["Our own mean-field simulations of thermal ALD on one face of the film, every 25 °C from 50 to 650 °C, with rate constants from plane-wave DFT: rev-vdW-DF2's structures and vibrations, and each functional's single points. Doses are 10 Pa of the precursor for 2 s and 100 Pa of each co-reactant for 10 s. optB88-vdW is close kin to rev-vdW-DF2, and RPBE has no dispersion, which can give a molecule a false barrier to landing. The model has only the film's own surface and buries free carbon only where a quantity says so, so it can miss the decomposition that ends a real window. It assumes that by-products never return, so that an uphill cycle can run, that a dose of Si or B limits itself, and that just one layer of a compound film can react in a cycle, and mixes freely. It also assumes that H and a co-reactant's own species don't crowd the precursor's, though in DFT's layers they do. Many windows rest on that, so a note gives rev-vdW-DF2's value with shared crowding where it differs. Each cycle has its own list of steps, whose choice can change a carbon-bearing precursor's growth hundreds of times, and decide whether there is any. A full layer can jam, since a step's products need their whole size in it, which can give a false lack of growth. Growth can be very sensitive to those sizes: making one residue 7% smaller cut one cycle's a hundredfold, and giving fragments that differ only in H their own sizes, in place of one, moved some onsets by over 200 K, in several functionals alike. Growth counts as the film's where it's near its composition, the precursor doesn't go on depositing with its residues, and no one foreign solid stays favoured, with over one atom a nm² of its foreign elements on the face, through all the doses (in unlimited growth, the precursor's) of the last cycle, or of most of the last ones where they swing. One usually is after some dose, so a real film may be impure. Growth doesn't count as self-limited where a longer dose of the precursor, or of a co-reactant with Al or Zn, was found to raise the deposit steeply, to several layers. All four functionals put every checked deposition from a halide, a carbonyl or RuO4 too far uphill, by about half of its enthalpy's mean size, so a lack of growth, or etching, may be false even where they agree. This model missed our pass mark against published processes (70% of each outcome right, and temperatures within 50 K, better than guessing their median and 75% in order). So did an earlier version, whose cases guided its changes. It ran at its own doses, on flat faces, and is fitted to no case, but wasn't built blind to any. Growth counted, self-limited or not, at any temperature that the paper tried, unless one foreign solid stayed favoured. The figures are rev-vdW-DF2's. Its new cases are too few for a pass. Of 6 processes that grew the metal, it grew it in 3, but all of those are just old cases with one more dose. In 6 that grew an oxide or a nitride, it grew no metal, but nothing else either. For 7 precursors, its temperatures of decomposition were a mean 219 K from the published ones (42% of the absolute temperature; +162 K with its sign), or 120 K (23%; +40 K) if their carbon can become graphite, against 85 K for guessing their median. Many of the published ones are only upper bounds, and one is disputed. On the old cases, which are no test of the changes, it grew the metal in 19 of the 24 that did (RPBE in 4, and rev-vdW-DF2 in 2 if every adsorbate crowds every other), and wrongly in 3 of the 11 that didn't. It was off by 78 K (16%; +58 K) in 18 lowest reported temperatures of growth, against 47 K for guessing, and by 267 K (50%; +255 K) in 8 of decomposition, or 126 K (24%; +37 K) with graphite, against 86 K. Temperatures outside 50 to 650 °C count as those ends, and without graphite 9 of the 15 precursors didn't decompose below 650 °C. Most of the processes that grew the metal burn the ligands of Ru, Rh or Ir, and none confirms the model's growth from a chloride, or of a silicide or an aluminide. The model also missed our pass mark on published processes for Co, Cu, Ni, Pt, W and four nitrides, with no silicide or aluminide among them. They were listed beforehand, but the model was then changed after runs on closely related cycles, and a few weren't calculated. In rev-vdW-DF2 it grew the metal in 13 of 15 that did (7 if every adsorbate crowds every other, and 4 in RPBE), though two of those were only a Cu precursor's own decomposition. The count stayed at 13 until more of nitrogen's steps were added, which made it 14, but that came after these results had been seen, so the gain is no test. It grew the metal in just 2 of 12 more that had been set aside as poorer tests. It grew a conducting nitride in 2 of 10 that did, and only from 450 °C. Of 28 that gave an oxide, another nitride or nothing, it wrongly grew the conductor in 11 (4 with that crowding), and nothing in 14. With O₂ or O₃ as the only co-reactant, all 12 processes of Co, Cu, Ni and W really gave oxides, but it gave the metal in 7. It was off by a mean 122 K (23% of the absolute temperature; +89 K with its sign) in 11 lowest reported temperatures of growth, most of all on the nitrides, against 79 K for guessing their median. In 11 temperatures of decomposition, many only bounds and none on Cu or Ni, it was off by 264 K (51%; +264 K), or 135 K (26%; +84 K) with graphite, against 66 K. Those figures count as 650 °C the 2 that didn't grow below that, and the 7 that didn't decompose (1 with graphite)."], "members": [{"member": "Al(CH3)3", "note": "None up to 923 K in rev-vdW-DF2, r²SCAN+rVV10, optB88-vdW and RPBE. The precursor's carbon has no sink in the model's main runs, so any that stays shuts the face, and limits the growth by assumption. A lack of deposition by the precursor alone, or a window's upper end, is therefore no sign that it's stable. In the other limit, if its carbon can also become graphite with no barrier, which may be too easy, the precursor alone still stops up to 650 °C in rev-vdW-DF2. Other residues, or fragments that don't reach bare C, can still shut the face, so that is no sign of stability either. Near or below the simulated amounts of C*, DFT's layers rebuild the face or react, so their saturation is unsure, and a real face may go on reacting."}, {"member": "B2H6", "note": "None up to 923 K in rev-vdW-DF2, r²SCAN+rVV10, optB88-vdW and RPBE. The precursor's carbon has no sink in the model's main runs, so any that stays shuts the face, and limits the growth by assumption. A lack of deposition by the precursor alone, or a window's upper end, is therefore no sign that it's stable. In the other limit, if its carbon can also become graphite with no barrier, which may be too easy, the precursor alone still stops up to 650 °C in rev-vdW-DF2. Other residues, or fragments that don't reach bare C, can still shut the face, so that is no sign of stability either. Near or below the simulated amounts of B*, DFT's layers rebuild the face or react, so their saturation is unsure, and a real face may go on reacting."}, {"member": "CH3OH", "note": "None up to 923 K in rev-vdW-DF2, r²SCAN+rVV10, optB88-vdW and RPBE. The precursor's carbon has no sink in the model's main runs, so any that stays shuts the face, and limits the growth by assumption. A lack of deposition by the precursor alone, or a window's upper end, is therefore no sign that it's stable. In the other limit, if its carbon can also become graphite with no barrier, which may be too easy, the precursor alone still stops up to 650 °C in rev-vdW-DF2. Other residues, or fragments that don't reach bare C, can still shut the face, so that is no sign of stability either."}, {"member": "H2", "note": "None up to 923 K in optB88-vdW and RPBE. With shared crowding, none. The cycles already deposit from 398 K in optB88-vdW (solid C), and only the favouring of that solid keeps this from counting. How much of it would form wasn't calculated. At 300 °C rev-vdW-DF2 favours solid C after Rh(hfac)(CO)2, by 0.61 eV an atom. The model keeps such atoms on top, for another dose to remove, so a real film may be less pure, or that solid. The precursor's carbon has no sink in the model's main runs, so any that stays shuts the face, and limits the growth by assumption. A lack of deposition by the precursor alone, or a window's upper end, is therefore no sign that it's stable. In the other limit, if its carbon can also become graphite with no barrier, which may be too easy, the precursor alone still stops up to 650 °C in rev-vdW-DF2. Other residues, or fragments that don't reach bare C, can still shut the face, so that is no sign of stability either.", "rev-vdW-DF2": 473.0, "r²SCAN+rVV10": 448.0}, {"member": "H2O", "note": "With shared crowding, 548 K. The cycles already deposit from 473 K in rev-vdW-DF2 (solid C), 398 K in r²SCAN+rVV10 (solid C), 423 K in optB88-vdW (solid C) and 523 K in RPBE (solid C), and only the favouring of that solid keeps this from counting. How much of it would form wasn't calculated. The precursor's carbon has no sink in the model's main runs, so any that stays shuts the face, and limits the growth by assumption. A lack of deposition by the precursor alone, or a window's upper end, is therefore no sign that it's stable. In the other limit, if its carbon can also become graphite with no barrier, which may be too easy, the precursor alone still stops up to 650 °C in rev-vdW-DF2. Other residues, or fragments that don't reach bare C, can still shut the face, so that is no sign of stability either. Near or below the simulated amounts of O*, DFT's layers rebuild the face or react, so their saturation is unsure, and a real face may go on reacting.", "rev-vdW-DF2": 498.0, "r²SCAN+rVV10": 498.0, "optB88-vdW": 473.0, "RPBE": 573.0}, {"member": "HCOOH", "note": "With shared crowding, 898 K. The cycles already deposit from 748 K in rev-vdW-DF2 (solid C), 598 K in r²SCAN+rVV10 (solid C) and 698 K in optB88-vdW (solid C), and only the favouring of that solid keeps this from counting. How much of it would form wasn't calculated. The precursor's carbon has no sink in the model's main runs, so any that stays shuts the face, and limits the growth by assumption. A lack of deposition by the precursor alone, or a window's upper end, is therefore no sign that it's stable. In the other limit, if its carbon can also become graphite with no barrier, which may be too easy, the precursor alone still stops up to 650 °C in rev-vdW-DF2. Other residues, or fragments that don't reach bare C, can still shut the face, so that is no sign of stability either. At 500 °C in r²SCAN+rVV10; 300, 400 and 475 °C in optB88-vdW the cycles don't settle, but swing, and their mean is given. Such swings need the model's uniform layer, and may not be real.", "rev-vdW-DF2": 773.0, "r²SCAN+rVV10": 773.0, "optB88-vdW": 748.0, "RPBE": 748.0}, {"member": "N2H4", "note": "With shared crowding, 748 K. The cycles already deposit from 598 K in r²SCAN+rVV10 (solid C) and 648 K in optB88-vdW (solid C), and only the favouring of that solid keeps this from counting. How much of it would form wasn't calculated. At 400 °C rev-vdW-DF2 favours solid C after Rh(hfac)(CO)2, by 0.57 eV an atom. The model keeps such atoms on top, for another dose to remove, so a real film may be less pure, or that solid. The precursor's carbon has no sink in the model's main runs, so any that stays shuts the face, and limits the growth by assumption. A lack of deposition by the precursor alone, or a window's upper end, is therefore no sign that it's stable. In the other limit, if its carbon can also become graphite with no barrier, which may be too easy, the precursor alone still stops up to 650 °C in rev-vdW-DF2. Other residues, or fragments that don't reach bare C, can still shut the face, so that is no sign of stability either. At 350 to 375 °C in optB88-vdW; 375 °C in RPBE the cycles don't settle, but swing, and their mean is given. Such swings need the model's uniform layer, and may not be real.", "rev-vdW-DF2": 648.0, "r²SCAN+rVV10": 673.0, "optB88-vdW": 698.0, "RPBE": 723.0}, {"member": "NH3", "note": "With shared crowding, none. The cycles already deposit from 698 K in r²SCAN+rVV10 (solid C) and 723 K in optB88-vdW (solid C), and only the favouring of that solid keeps this from counting. How much of it would form wasn't calculated. At 425 °C rev-vdW-DF2 favours solid C after Rh(hfac)(CO)2, by 0.60 eV an atom. The model keeps such atoms on top, for another dose to remove, so a real film may be less pure, or that solid. The precursor's carbon has no sink in the model's main runs, so any that stays shuts the face, and limits the growth by assumption. A lack of deposition by the precursor alone, or a window's upper end, is therefore no sign that it's stable. In the other limit, if its carbon can also become graphite with no barrier, which may be too easy, the precursor alone still stops up to 650 °C in rev-vdW-DF2. Other residues, or fragments that don't reach bare C, can still shut the face, so that is no sign of stability either. At 400 °C in optB88-vdW the cycles don't settle, but swing, and their mean is given. Such swings need the model's uniform layer, and may not be real. Near or below the simulated amounts of N*, DFT's layers rebuild the face or react, so their saturation is unsure, and a real face may go on reacting.", "rev-vdW-DF2": 698.0, "r²SCAN+rVV10": 748.0, "optB88-vdW": 773.0, "RPBE": 823.0}, {"member": "O2", "note": "None up to 923 K in rev-vdW-DF2, optB88-vdW and RPBE. With shared crowding, 648 K. The cycles already deposit from 598 K in r²SCAN+rVV10 (solid Rh2O3), and only the favouring of that solid keeps this from counting. How much of it would form wasn't calculated. Its outcome depends on steps whose tops weren't found. The precursor's carbon has no sink in the model's main runs, so any that stays shuts the face, and limits the growth by assumption. A lack of deposition by the precursor alone, or a window's upper end, is therefore no sign that it's stable. In the other limit, if its carbon can also become graphite with no barrier, which may be too easy, the precursor alone still stops up to 650 °C in rev-vdW-DF2. Other residues, or fragments that don't reach bare C, can still shut the face, so that is no sign of stability either. RhO2 leaves as fast as its vapour pressure in the model allows at 350 to 425 °C in RPBE. That rate is an upper bound, and the pressure can be several powers of ten off, so any etching, onset or end of growth there is unsure. Up to 400 °C the film is etched as RhO2 in only some functionals (375 to 400 °C in RPBE), so that may be their error. At 375 °C that gas's vapour pressure is about 1e-17 Pa in rev-vdW-DF2, 1e-23 Pa in r²SCAN+rVV10, 1e-18 Pa in optB88-vdW and 1e-5 Pa in RPBE. Near or below the simulated amounts of O*, DFT's layers rebuild the face or react, so their saturation is unsure, and a real face may go on reacting.", "r²SCAN+rVV10": 623.0}, {"member": "O2 and then H2", "note": "Perhaps lower in rev-vdW-DF2, r²SCAN+rVV10 and optB88-vdW. With shared crowding, 373 K. At 225 °C, in most or all of the last cycles, rev-vdW-DF2 favours solid RhO2 after O2, by 0.50 eV an atom. The model keeps such atoms on top, for another dose to remove, so a real film may be less pure, or that solid. The precursor's carbon has no sink in the model's main runs, so any that stays shuts the face, and limits the growth by assumption. A lack of deposition by the precursor alone, or a window's upper end, is therefore no sign that it's stable. In the other limit, if its carbon can also become graphite with no barrier, which may be too easy, the precursor alone still stops up to 650 °C in rev-vdW-DF2. Other residues, or fragments that don't reach bare C, can still shut the face, so that is no sign of stability either. RhO2 leaves as fast as its vapour pressure in the model allows at 350 to 425 °C in RPBE. That rate is an upper bound, and the pressure can be several powers of ten off, so any etching, onset or end of growth there is unsure. At 150 to 250 °C in rev-vdW-DF2; 50 and 200 °C in r²SCAN+rVV10; 175 to 250 °C in optB88-vdW the cycles don't settle, but swing, and their mean is given. Such swings need the model's uniform layer, and may not be real. Up to 400 °C the film is etched as RhO2 in only some functionals (400 °C in RPBE), so that may be their error. At 400 °C that gas's vapour pressure is about 1e-16 Pa in rev-vdW-DF2, 1e-21 Pa in r²SCAN+rVV10, 1e-17 Pa in optB88-vdW and 1e-4 Pa in RPBE. Near or below the simulated amounts of O*, DFT's layers rebuild the face or react, so their saturation is unsure, and a real face may go on reacting.", "rev-vdW-DF2": 323.0, "r²SCAN+rVV10": 323.0, "optB88-vdW": 323.0, "RPBE": 398.0}, {"member": "O3", "note": "None up to 923 K in rev-vdW-DF2, optB88-vdW and RPBE. With shared crowding, 648 K. The cycles already deposit from 598 K in r²SCAN+rVV10 (solid Rh2O3), and only the favouring of that solid keeps this from counting. How much of it would form wasn't calculated. Its outcome depends on steps whose tops weren't found. The precursor's carbon has no sink in the model's main runs, so any that stays shuts the face, and limits the growth by assumption. A lack of deposition by the precursor alone, or a window's upper end, is therefore no sign that it's stable. In the other limit, if its carbon can also become graphite with no barrier, which may be too easy, the precursor alone still stops up to 650 °C in rev-vdW-DF2. Other residues, or fragments that don't reach bare C, can still shut the face, so that is no sign of stability either. RhO2 leaves as fast as its vapour pressure in the model allows at 350 to 450 °C in RPBE. That rate is an upper bound, and the pressure can be several powers of ten off, so any etching, onset or end of growth there is unsure. Up to 400 °C the film is etched as RhO2 in only some functionals (375 to 400 °C in RPBE), so that may be their error. At 375 °C that gas's vapour pressure is about 1e-17 Pa in rev-vdW-DF2, 1e-23 Pa in r²SCAN+rVV10, 1e-18 Pa in optB88-vdW and 1e-5 Pa in RPBE. Near or below the simulated amounts of O*, DFT's layers rebuild the face or react, so their saturation is unsure, and a real face may go on reacting.", "r²SCAN+rVV10": 623.0}, {"member": "O3 and then H2", "note": "Perhaps lower in rev-vdW-DF2, r²SCAN+rVV10 and optB88-vdW. With shared crowding, 373 K. At 225 °C rev-vdW-DF2 favours solid RhO2 after O3, by 0.50 eV an atom. The model keeps such atoms on top, for another dose to remove, so a real film may be less pure, or that solid. The precursor's carbon has no sink in the model's main runs, so any that stays shuts the face, and limits the growth by assumption. A lack of deposition by the precursor alone, or a window's upper end, is therefore no sign that it's stable. In the other limit, if its carbon can also become graphite with no barrier, which may be too easy, the precursor alone still stops up to 650 °C in rev-vdW-DF2. Other residues, or fragments that don't reach bare C, can still shut the face, so that is no sign of stability either. RhO2 leaves as fast as its vapour pressure in the model allows at 350 to 450 °C in RPBE. That rate is an upper bound, and the pressure can be several powers of ten off, so any etching, onset or end of growth there is unsure. At 150 to 200 and 250 °C in rev-vdW-DF2; 50 and 200 °C in r²SCAN+rVV10; 175 to 250 °C in optB88-vdW the cycles don't settle, but swing, and their mean is given. Such swings need the model's uniform layer, and may not be real. Up to 400 °C the film is etched as RhO2 in only some functionals (400 °C in RPBE), so that may be their error. At 400 °C that gas's vapour pressure is about 1e-16 Pa in rev-vdW-DF2, 1e-21 Pa in r²SCAN+rVV10, 1e-17 Pa in optB88-vdW and 1e-4 Pa in RPBE. Near or below the simulated amounts of O*, DFT's layers rebuild the face or react, so their saturation is unsure, and a real face may go on reacting.", "rev-vdW-DF2": 323.0, "r²SCAN+rVV10": 323.0, "optB88-vdW": 323.0, "RPBE": 398.0}, {"member": "Si2H6", "note": "None up to 923 K in rev-vdW-DF2, r²SCAN+rVV10, optB88-vdW and RPBE. The precursor's carbon has no sink in the model's main runs, so any that stays shuts the face, and limits the growth by assumption. A lack of deposition by the precursor alone, or a window's upper end, is therefore no sign that it's stable. In the other limit, if its carbon can also become graphite with no barrier, which may be too easy, the precursor alone still stops up to 650 °C in rev-vdW-DF2. Other residues, or fragments that don't reach bare C, can still shut the face, so that is no sign of stability either."}, {"member": "SiH4", "note": "None up to 923 K in rev-vdW-DF2, r²SCAN+rVV10, optB88-vdW and RPBE. The precursor's carbon has no sink in the model's main runs, so any that stays shuts the face, and limits the growth by assumption. A lack of deposition by the precursor alone, or a window's upper end, is therefore no sign that it's stable. In the other limit, if its carbon can also become graphite with no barrier, which may be too easy, the precursor alone still stops up to 650 °C in rev-vdW-DF2. Other residues, or fragments that don't reach bare C, can still shut the face, so that is no sign of stability either."}], "agreement": {"margin": 25.0, "all methods but RPBE": {"on_each_member's_sign": {"agree": 7, "disagree": 0}, "on_each_pair's_order": {"agree": 18, "disagree": 0, "too_close_to_tell": 3}}, "all methods": {"on_each_member's_sign": {"agree": 7, "disagree": 0}, "on_each_pair's_order": {"agree": 17, "disagree": 1, "too_close_to_tell": 3}}, "rev-vdW-DF2 against r²SCAN+rVV10": {"on_each_member's_sign": {"agree": 7, "disagree": 0}, "on_each_pair's_order": {"agree": 18, "disagree": 0, "too_close_to_tell": 3}, "mean_difference": -7.14, "mean_absolute_difference_as_percent_of_the_mean_size": 2.6, "mean_absolute_difference_in_changes_between_members_as_percent_of_their_mean_size": 11.3}, "optB88-vdW against r²SCAN+rVV10": {"on_each_member's_sign": {"agree": 6, "disagree": 0}, "on_each_pair's_order": {"agree": 13, "disagree": 0, "too_close_to_tell": 2}, "mean_difference": 0.0, "mean_absolute_difference_as_percent_of_the_mean_size": 3.0, "mean_absolute_difference_in_changes_between_members_as_percent_of_their_mean_size": 10.8}, "RPBE against r²SCAN+rVV10": {"on_each_member's_sign": {"agree": 6, "disagree": 0}, "on_each_pair's_order": {"agree": 12, "disagree": 0, "too_close_to_tell": 3}, "mean_difference": 54.2, "mean_absolute_difference_as_percent_of_the_mean_size": 11.2, "mean_absolute_difference_in_changes_between_members_as_percent_of_their_mean_size": 15.5}}}, {"quantity": "the width of the film's window of self-limited growth up to 400 °C, in K (25 for each temperature in it)", "methods_and_checks": ["Our own mean-field simulations of thermal ALD on one face of the film, every 25 °C from 50 to 650 °C, with rate constants from plane-wave DFT: rev-vdW-DF2's structures and vibrations, and each functional's single points. Doses are 10 Pa of the precursor for 2 s and 100 Pa of each co-reactant for 10 s. optB88-vdW is close kin to rev-vdW-DF2, and RPBE has no dispersion, which can give a molecule a false barrier to landing. The model has only the film's own surface and buries free carbon only where a quantity says so, so it can miss the decomposition that ends a real window. It assumes that by-products never return, so that an uphill cycle can run, that a dose of Si or B limits itself, and that just one layer of a compound film can react in a cycle, and mixes freely. It also assumes that H and a co-reactant's own species don't crowd the precursor's, though in DFT's layers they do. Many windows rest on that, so a note gives rev-vdW-DF2's value with shared crowding where it differs. Each cycle has its own list of steps, whose choice can change a carbon-bearing precursor's growth hundreds of times, and decide whether there is any. A full layer can jam, since a step's products need their whole size in it, which can give a false lack of growth. Growth can be very sensitive to those sizes: making one residue 7% smaller cut one cycle's a hundredfold, and giving fragments that differ only in H their own sizes, in place of one, moved some onsets by over 200 K, in several functionals alike. Growth counts as the film's where it's near its composition, the precursor doesn't go on depositing with its residues, and no one foreign solid stays favoured, with over one atom a nm² of its foreign elements on the face, through all the doses (in unlimited growth, the precursor's) of the last cycle, or of most of the last ones where they swing. One usually is after some dose, so a real film may be impure. Growth doesn't count as self-limited where a longer dose of the precursor, or of a co-reactant with Al or Zn, was found to raise the deposit steeply, to several layers. All four functionals put every checked deposition from a halide, a carbonyl or RuO4 too far uphill, by about half of its enthalpy's mean size, so a lack of growth, or etching, may be false even where they agree. This model missed our pass mark against published processes (70% of each outcome right, and temperatures within 50 K, better than guessing their median and 75% in order). So did an earlier version, whose cases guided its changes. It ran at its own doses, on flat faces, and is fitted to no case, but wasn't built blind to any. Growth counted, self-limited or not, at any temperature that the paper tried, unless one foreign solid stayed favoured. The figures are rev-vdW-DF2's. Its new cases are too few for a pass. Of 6 processes that grew the metal, it grew it in 3, but all of those are just old cases with one more dose. In 6 that grew an oxide or a nitride, it grew no metal, but nothing else either. For 7 precursors, its temperatures of decomposition were a mean 219 K from the published ones (42% of the absolute temperature; +162 K with its sign), or 120 K (23%; +40 K) if their carbon can become graphite, against 85 K for guessing their median. Many of the published ones are only upper bounds, and one is disputed. On the old cases, which are no test of the changes, it grew the metal in 19 of the 24 that did (RPBE in 4, and rev-vdW-DF2 in 2 if every adsorbate crowds every other), and wrongly in 3 of the 11 that didn't. It was off by 78 K (16%; +58 K) in 18 lowest reported temperatures of growth, against 47 K for guessing, and by 267 K (50%; +255 K) in 8 of decomposition, or 126 K (24%; +37 K) with graphite, against 86 K. Temperatures outside 50 to 650 °C count as those ends, and without graphite 9 of the 15 precursors didn't decompose below 650 °C. Most of the processes that grew the metal burn the ligands of Ru, Rh or Ir, and none confirms the model's growth from a chloride, or of a silicide or an aluminide. The model also missed our pass mark on published processes for Co, Cu, Ni, Pt, W and four nitrides, with no silicide or aluminide among them. They were listed beforehand, but the model was then changed after runs on closely related cycles, and a few weren't calculated. In rev-vdW-DF2 it grew the metal in 13 of 15 that did (7 if every adsorbate crowds every other, and 4 in RPBE), though two of those were only a Cu precursor's own decomposition. The count stayed at 13 until more of nitrogen's steps were added, which made it 14, but that came after these results had been seen, so the gain is no test. It grew the metal in just 2 of 12 more that had been set aside as poorer tests. It grew a conducting nitride in 2 of 10 that did, and only from 450 °C. Of 28 that gave an oxide, another nitride or nothing, it wrongly grew the conductor in 11 (4 with that crowding), and nothing in 14. With O₂ or O₃ as the only co-reactant, all 12 processes of Co, Cu, Ni and W really gave oxides, but it gave the metal in 7. It was off by a mean 122 K (23% of the absolute temperature; +89 K with its sign) in 11 lowest reported temperatures of growth, most of all on the nitrides, against 79 K for guessing their median. In 11 temperatures of decomposition, many only bounds and none on Cu or Ni, it was off by 264 K (51%; +264 K), or 135 K (26%; +84 K) with graphite, against 66 K. Those figures count as 650 °C the 2 that didn't grow below that, and the 7 that didn't decompose (1 with graphite)."], "members": [{"member": "Al(CH3)3", "note": "The precursor's carbon has no sink in the model's main runs, so any that stays shuts the face, and limits the growth by assumption. A lack of deposition by the precursor alone, or a window's upper end, is therefore no sign that it's stable. In the other limit, if its carbon can also become graphite with no barrier, which may be too easy, the precursor alone still stops up to 650 °C in rev-vdW-DF2. Other residues, or fragments that don't reach bare C, can still shut the face, so that is no sign of stability either. Near or below the simulated amounts of C*, DFT's layers rebuild the face or react, so their saturation is unsure, and a real face may go on reacting.", "rev-vdW-DF2": 0.0, "r²SCAN+rVV10": 0.0, "optB88-vdW": 0.0, "RPBE": 0.0}, {"member": "B2H6", "note": "The precursor's carbon has no sink in the model's main runs, so any that stays shuts the face, and limits the growth by assumption. A lack of deposition by the precursor alone, or a window's upper end, is therefore no sign that it's stable. In the other limit, if its carbon can also become graphite with no barrier, which may be too easy, the precursor alone still stops up to 650 °C in rev-vdW-DF2. Other residues, or fragments that don't reach bare C, can still shut the face, so that is no sign of stability either. Near or below the simulated amounts of B*, DFT's layers rebuild the face or react, so their saturation is unsure, and a real face may go on reacting.", "rev-vdW-DF2": 0.0, "r²SCAN+rVV10": 0.0, "optB88-vdW": 0.0, "RPBE": 0.0}, {"member": "CH3OH", "note": "The precursor's carbon has no sink in the model's main runs, so any that stays shuts the face, and limits the growth by assumption. A lack of deposition by the precursor alone, or a window's upper end, is therefore no sign that it's stable. In the other limit, if its carbon can also become graphite with no barrier, which may be too easy, the precursor alone still stops up to 650 °C in rev-vdW-DF2. Other residues, or fragments that don't reach bare C, can still shut the face, so that is no sign of stability either.", "rev-vdW-DF2": 0.0, "r²SCAN+rVV10": 0.0, "optB88-vdW": 0.0, "RPBE": 0.0}, {"member": "H2", "note": "With shared crowding, 0 K. At 300 °C rev-vdW-DF2 favours solid C after Rh(hfac)(CO)2, by 0.61 eV an atom. The model keeps such atoms on top, for another dose to remove, so a real film may be less pure, or that solid. The precursor's carbon has no sink in the model's main runs, so any that stays shuts the face, and limits the growth by assumption. A lack of deposition by the precursor alone, or a window's upper end, is therefore no sign that it's stable. In the other limit, if its carbon can also become graphite with no barrier, which may be too easy, the precursor alone still stops up to 650 °C in rev-vdW-DF2. Other residues, or fragments that don't reach bare C, can still shut the face, so that is no sign of stability either.", "rev-vdW-DF2": 225.0, "r²SCAN+rVV10": 250.0, "optB88-vdW": 0.0, "RPBE": 0.0}, {"member": "H2O", "note": "With shared crowding, 100 K. The precursor's carbon has no sink in the model's main runs, so any that stays shuts the face, and limits the growth by assumption. A lack of deposition by the precursor alone, or a window's upper end, is therefore no sign that it's stable. In the other limit, if its carbon can also become graphite with no barrier, which may be too easy, the precursor alone still stops up to 650 °C in rev-vdW-DF2. Other residues, or fragments that don't reach bare C, can still shut the face, so that is no sign of stability either. Near or below the simulated amounts of O*, DFT's layers rebuild the face or react, so their saturation is unsure, and a real face may go on reacting.", "rev-vdW-DF2": 200.0, "r²SCAN+rVV10": 200.0, "optB88-vdW": 225.0, "RPBE": 125.0}, {"member": "HCOOH", "note": "The precursor's carbon has no sink in the model's main runs, so any that stays shuts the face, and limits the growth by assumption. A lack of deposition by the precursor alone, or a window's upper end, is therefore no sign that it's stable. In the other limit, if its carbon can also become graphite with no barrier, which may be too easy, the precursor alone still stops up to 650 °C in rev-vdW-DF2. Other residues, or fragments that don't reach bare C, can still shut the face, so that is no sign of stability either. At 500 °C in r²SCAN+rVV10; 300, 400 and 475 °C in optB88-vdW the cycles don't settle, but swing, and their mean is given. Such swings need the model's uniform layer, and may not be real.", "rev-vdW-DF2": 0.0, "r²SCAN+rVV10": 0.0, "optB88-vdW": 0.0, "RPBE": 0.0}, {"member": "N2H4", "note": "With shared crowding, 0 K. At 400 °C rev-vdW-DF2 favours solid C after Rh(hfac)(CO)2, by 0.57 eV an atom. The model keeps such atoms on top, for another dose to remove, so a real film may be less pure, or that solid. The precursor's carbon has no sink in the model's main runs, so any that stays shuts the face, and limits the growth by assumption. A lack of deposition by the precursor alone, or a window's upper end, is therefore no sign that it's stable. In the other limit, if its carbon can also become graphite with no barrier, which may be too easy, the precursor alone still stops up to 650 °C in rev-vdW-DF2. Other residues, or fragments that don't reach bare C, can still shut the face, so that is no sign of stability either. At 350 to 375 °C in optB88-vdW; 375 °C in RPBE the cycles don't settle, but swing, and their mean is given. Such swings need the model's uniform layer, and may not be real.", "rev-vdW-DF2": 50.0, "r²SCAN+rVV10": 25.0, "optB88-vdW": 0.0, "RPBE": 0.0}, {"member": "NH3", "note": "The precursor's carbon has no sink in the model's main runs, so any that stays shuts the face, and limits the growth by assumption. A lack of deposition by the precursor alone, or a window's upper end, is therefore no sign that it's stable. In the other limit, if its carbon can also become graphite with no barrier, which may be too easy, the precursor alone still stops up to 650 °C in rev-vdW-DF2. Other residues, or fragments that don't reach bare C, can still shut the face, so that is no sign of stability either. At 400 °C in optB88-vdW the cycles don't settle, but swing, and their mean is given. Such swings need the model's uniform layer, and may not be real. Near or below the simulated amounts of N*, DFT's layers rebuild the face or react, so their saturation is unsure, and a real face may go on reacting.", "rev-vdW-DF2": 0.0, "r²SCAN+rVV10": 0.0, "optB88-vdW": 0.0, "RPBE": 0.0}, {"member": "O2", "note": "With shared crowding, 50 K. Its outcome depends on steps whose tops weren't found. The precursor's carbon has no sink in the model's main runs, so any that stays shuts the face, and limits the growth by assumption. A lack of deposition by the precursor alone, or a window's upper end, is therefore no sign that it's stable. In the other limit, if its carbon can also become graphite with no barrier, which may be too easy, the precursor alone still stops up to 650 °C in rev-vdW-DF2. Other residues, or fragments that don't reach bare C, can still shut the face, so that is no sign of stability either. RhO2 leaves as fast as its vapour pressure in the model allows at 350 to 425 °C in RPBE. That rate is an upper bound, and the pressure can be several powers of ten off, so any etching, onset or end of growth there is unsure. Up to 400 °C the film is etched as RhO2 in only some functionals (375 to 400 °C in RPBE), so that may be their error. At 375 °C that gas's vapour pressure is about 1e-17 Pa in rev-vdW-DF2, 1e-23 Pa in r²SCAN+rVV10, 1e-18 Pa in optB88-vdW and 1e-5 Pa in RPBE. Near or below the simulated amounts of O*, DFT's layers rebuild the face or react, so their saturation is unsure, and a real face may go on reacting.", "rev-vdW-DF2": 0.0, "r²SCAN+rVV10": 25.0, "optB88-vdW": 0.0, "RPBE": 0.0}, {"member": "O2 and then H2", "note": "With shared crowding, 325 K. At 225 °C, in most or all of the last cycles, rev-vdW-DF2 favours solid RhO2 after O2, by 0.50 eV an atom. The model keeps such atoms on top, for another dose to remove, so a real film may be less pure, or that solid. The precursor's carbon has no sink in the model's main runs, so any that stays shuts the face, and limits the growth by assumption. A lack of deposition by the precursor alone, or a window's upper end, is therefore no sign that it's stable. In the other limit, if its carbon can also become graphite with no barrier, which may be too easy, the precursor alone still stops up to 650 °C in rev-vdW-DF2. Other residues, or fragments that don't reach bare C, can still shut the face, so that is no sign of stability either. RhO2 leaves as fast as its vapour pressure in the model allows at 350 to 425 °C in RPBE. That rate is an upper bound, and the pressure can be several powers of ten off, so any etching, onset or end of growth there is unsure. At 150 to 250 °C in rev-vdW-DF2; 50 and 200 °C in r²SCAN+rVV10; 175 to 250 °C in optB88-vdW the cycles don't settle, but swing, and their mean is given. Such swings need the model's uniform layer, and may not be real. Up to 400 °C the film is etched as RhO2 in only some functionals (400 °C in RPBE), so that may be their error. At 400 °C that gas's vapour pressure is about 1e-16 Pa in rev-vdW-DF2, 1e-21 Pa in r²SCAN+rVV10, 1e-17 Pa in optB88-vdW and 1e-4 Pa in RPBE. Near or below the simulated amounts of O*, DFT's layers rebuild the face or react, so their saturation is unsure, and a real face may go on reacting.", "rev-vdW-DF2": 375.0, "r²SCAN+rVV10": 375.0, "optB88-vdW": 375.0, "RPBE": 275.0}, {"member": "O3", "note": "With shared crowding, 50 K. Its outcome depends on steps whose tops weren't found. The precursor's carbon has no sink in the model's main runs, so any that stays shuts the face, and limits the growth by assumption. A lack of deposition by the precursor alone, or a window's upper end, is therefore no sign that it's stable. In the other limit, if its carbon can also become graphite with no barrier, which may be too easy, the precursor alone still stops up to 650 °C in rev-vdW-DF2. Other residues, or fragments that don't reach bare C, can still shut the face, so that is no sign of stability either. RhO2 leaves as fast as its vapour pressure in the model allows at 350 to 450 °C in RPBE. That rate is an upper bound, and the pressure can be several powers of ten off, so any etching, onset or end of growth there is unsure. Up to 400 °C the film is etched as RhO2 in only some functionals (375 to 400 °C in RPBE), so that may be their error. At 375 °C that gas's vapour pressure is about 1e-17 Pa in rev-vdW-DF2, 1e-23 Pa in r²SCAN+rVV10, 1e-18 Pa in optB88-vdW and 1e-5 Pa in RPBE. Near or below the simulated amounts of O*, DFT's layers rebuild the face or react, so their saturation is unsure, and a real face may go on reacting.", "rev-vdW-DF2": 0.0, "r²SCAN+rVV10": 25.0, "optB88-vdW": 0.0, "RPBE": 0.0}, {"member": "O3 and then H2", "note": "With shared crowding, 325 K. At 225 °C rev-vdW-DF2 favours solid RhO2 after O3, by 0.50 eV an atom. The model keeps such atoms on top, for another dose to remove, so a real film may be less pure, or that solid. The precursor's carbon has no sink in the model's main runs, so any that stays shuts the face, and limits the growth by assumption. A lack of deposition by the precursor alone, or a window's upper end, is therefore no sign that it's stable. In the other limit, if its carbon can also become graphite with no barrier, which may be too easy, the precursor alone still stops up to 650 °C in rev-vdW-DF2. Other residues, or fragments that don't reach bare C, can still shut the face, so that is no sign of stability either. RhO2 leaves as fast as its vapour pressure in the model allows at 350 to 450 °C in RPBE. That rate is an upper bound, and the pressure can be several powers of ten off, so any etching, onset or end of growth there is unsure. At 150 to 200 and 250 °C in rev-vdW-DF2; 50 and 200 °C in r²SCAN+rVV10; 175 to 250 °C in optB88-vdW the cycles don't settle, but swing, and their mean is given. Such swings need the model's uniform layer, and may not be real. Up to 400 °C the film is etched as RhO2 in only some functionals (400 °C in RPBE), so that may be their error. At 400 °C that gas's vapour pressure is about 1e-16 Pa in rev-vdW-DF2, 1e-21 Pa in r²SCAN+rVV10, 1e-17 Pa in optB88-vdW and 1e-4 Pa in RPBE. Near or below the simulated amounts of O*, DFT's layers rebuild the face or react, so their saturation is unsure, and a real face may go on reacting.", "rev-vdW-DF2": 375.0, "r²SCAN+rVV10": 375.0, "optB88-vdW": 375.0, "RPBE": 275.0}, {"member": "Si2H6", "note": "The precursor's carbon has no sink in the model's main runs, so any that stays shuts the face, and limits the growth by assumption. A lack of deposition by the precursor alone, or a window's upper end, is therefore no sign that it's stable. In the other limit, if its carbon can also become graphite with no barrier, which may be too easy, the precursor alone still stops up to 650 °C in rev-vdW-DF2. Other residues, or fragments that don't reach bare C, can still shut the face, so that is no sign of stability either.", "rev-vdW-DF2": 0.0, "r²SCAN+rVV10": 0.0, "optB88-vdW": 0.0, "RPBE": 0.0}, {"member": "SiH4", "note": "The precursor's carbon has no sink in the model's main runs, so any that stays shuts the face, and limits the growth by assumption. A lack of deposition by the precursor alone, or a window's upper end, is therefore no sign that it's stable. In the other limit, if its carbon can also become graphite with no barrier, which may be too easy, the precursor alone still stops up to 650 °C in rev-vdW-DF2. Other residues, or fragments that don't reach bare C, can still shut the face, so that is no sign of stability either.", "rev-vdW-DF2": 0.0, "r²SCAN+rVV10": 0.0, "optB88-vdW": 0.0, "RPBE": 0.0}], "agreement": {"margin": 25.0, "all methods but RPBE": {"on_each_member's_sign": {"agree": 3, "disagree": 0, "too_close_to_tell": 11}, "on_each_pair's_order": {"agree": 34, "disagree": 1, "too_close_to_tell": 56}}, "all methods": {"on_each_member's_sign": {"agree": 3, "disagree": 0, "too_close_to_tell": 11}, "on_each_pair's_order": {"agree": 34, "disagree": 1, "too_close_to_tell": 56}}, "r²SCAN+rVV10 against rev-vdW-DF2": {"on_each_member's_sign": {"agree": 4, "disagree": 0, "too_close_to_tell": 10}, "on_each_pair's_order": {"agree": 44, "disagree": 0, "too_close_to_tell": 47}, "mean_difference": 3.57, "mean_absolute_difference_as_percent_of_the_mean_size": 8.2, "mean_absolute_difference_in_changes_between_members_as_percent_of_their_mean_size": 9.1}, "optB88-vdW against rev-vdW-DF2": {"on_each_member's_sign": {"agree": 3, "disagree": 0, "too_close_to_tell": 11}, "on_each_pair's_order": {"agree": 34, "disagree": 0, "too_close_to_tell": 57}, "mean_difference": -17.9, "mean_absolute_difference_as_percent_of_the_mean_size": 24.5, "mean_absolute_difference_in_changes_between_members_as_percent_of_their_mean_size": 30.0}, "RPBE against rev-vdW-DF2": {"on_each_member's_sign": {"agree": 3, "disagree": 0, "too_close_to_tell": 11}, "on_each_pair's_order": {"agree": 34, "disagree": 0, "too_close_to_tell": 57}, "mean_difference": -39.3, "mean_absolute_difference_as_percent_of_the_mean_size": 44.9, "mean_absolute_difference_in_changes_between_members_as_percent_of_their_mean_size": 45.0}}}]}